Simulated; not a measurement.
{"series": "H at the grain boundaries of Ir (fcc)", "what_changes": "the boundary", "about": "These values are gathered from the members' own records, and the series may have further members that aren't given here. A pair of members is compared in the methods that have both. The methods disagree on it if two put it in opposite orders, each by more than any stated margin, and it's otherwise too close to tell if one is within that margin. Signs are counted likewise. A percentage is null where the mean size is within the margin. Agreement between methods doesn't show that they're right.", "quantities": [{"quantity": "segregation energy, in eV: the guest's lowest form at the boundary less its lowest in the bulk, so negative where it's bound", "methods_and_checks": ["r²SCAN relaxations, from a learned potential's search, with the other methods as single points on those structures, scaled to their own lattices. They're at 0 K, with one guest in a small periodic cell. In our tests on 14 cases in metals, twice the area moved the lowest segregation energy by 0.04 eV on average (6% of the mean size, and at most 0.20 eV), and the change in the work of separation by 0.05 eV on average (5% of the mean size, and at most 0.39 eV). Harder searches on other potentials found a form over 0.05 eV lower, in the bulk or at the boundary, in none of 40 random cases, and on the faces in 1 of 40. This sort missed its lab check, of segregation energies in metals. Differences between guests' enthalpies in one metal were off by 0.43 eV, or 139% of their measured size. The median of three of our higher-energy boundaries stood for a polycrystal. Ours is the lowest site's energy at 0 K, while a measurement is made hot, and averages over many sites."], "members": [{"member": "Σ3 (111)[1-10] symmetric tilt boundary", "r²SCAN": -0.01, "PBEsol": 0.0, "RPBE": 0.0}, {"member": "Σ11 (113)[1-10] symmetric tilt boundary", "r²SCAN": -0.43, "PBEsol": -0.38, "RPBE": -0.39}, {"member": "Σ3 (112)[1-10] symmetric tilt boundary", "r²SCAN": -0.71, "PBEsol": -0.63, "RPBE": -0.62}, {"member": "Σ9 (221)[1-10] symmetric tilt boundary", "r²SCAN": -0.88, "PBEsol": -0.82, "RPBE": -0.78}, {"member": "Σ5 (001) twist boundary", "r²SCAN": -0.73, "PBEsol": -0.63, "RPBE": -0.63}, {"member": "Σ7 (321)[-111] symmetric tilt boundary", "r²SCAN": -0.75, "PBEsol": -0.71, "RPBE": -0.68}, {"member": "Σ9 (114)[1-10] symmetric tilt boundary", "r²SCAN": -0.8, "PBEsol": -0.76, "RPBE": -0.71}, {"member": "Σ5 (210)[001] symmetric tilt boundary", "r²SCAN": -0.9, "PBEsol": -0.88, "RPBE": -0.82}, {"member": "Σ5 (310)[001] symmetric tilt boundary", "r²SCAN": -0.82, "PBEsol": -0.76, "RPBE": -0.73}], "agreement": {"margin": 0.05, "all methods": {"on_each_member's_sign": {"agree": 8, "disagree": 0, "too_close_to_tell": 1}, "on_each_pair's_order": {"agree": 28, "disagree": 0, "too_close_to_tell": 8}}, "PBEsol against r²SCAN": {"on_each_member's_sign": {"agree": 8, "disagree": 0, "too_close_to_tell": 1}, "on_each_pair's_order": {"agree": 29, "disagree": 0, "too_close_to_tell": 7}, "mean_difference": 0.0511, "mean_absolute_difference_as_percent_of_the_mean_size": 7.6, "mean_absolute_difference_in_changes_between_members_as_percent_of_their_mean_size": 11.5}, "RPBE against r²SCAN": {"on_each_member's_sign": {"agree": 8, "disagree": 0, "too_close_to_tell": 1}, "on_each_pair's_order": {"agree": 28, "disagree": 0, "too_close_to_tell": 8}, "mean_difference": 0.0744, "mean_absolute_difference_as_percent_of_the_mean_size": 11.1, "mean_absolute_difference_in_changes_between_members_as_percent_of_their_mean_size": 11.3}}}, {"quantity": "change in the ideal work of separation, in eV for each guest, when the boundary is parted into two free faces, with the guest in its lowest form on or just under either face", "methods_and_checks": ["r²SCAN relaxations, from a learned potential's search, with the other methods as single points on those structures, scaled to their own lattices. They're at 0 K, with one guest in a small periodic cell. In our tests on 14 cases in metals, twice the area moved the lowest segregation energy by 0.04 eV on average (6% of the mean size, and at most 0.20 eV), and the change in the work of separation by 0.05 eV on average (5% of the mean size, and at most 0.39 eV). Harder searches on other potentials found a form over 0.05 eV lower, in the bulk or at the boundary, in none of 40 random cases, and on the faces in 1 of 40. This sort passed its lab check, of the sign of a guest's effect on cohesion in metals. Most of those measurements are loose, and the size of the change is unchecked."], "members": [{"member": "Σ3 (111)[1-10] symmetric tilt boundary", "r²SCAN": -1.62, "PBEsol": -1.44, "RPBE": -1.48}, {"member": "Σ11 (113)[1-10] symmetric tilt boundary", "r²SCAN": -1.45, "PBEsol": -1.38, "RPBE": -1.32}, {"member": "Σ3 (112)[1-10] symmetric tilt boundary", "r²SCAN": -1.2, "PBEsol": -1.13, "RPBE": -1.12}, {"member": "Σ9 (221)[1-10] symmetric tilt boundary", "r²SCAN": -0.82, "PBEsol": -0.77, "RPBE": -0.78}, {"member": "Σ5 (001) twist boundary", "r²SCAN": -1.09, "PBEsol": -1.04, "RPBE": -1.0}, {"member": "Σ7 (321)[-111] symmetric tilt boundary", "r²SCAN": -1.16, "PBEsol": -1.05, "RPBE": -1.05}, {"member": "Σ9 (114)[1-10] symmetric tilt boundary", "note": "The parted cell's thin grains or its second boundary changed as it relaxed. ", "r²SCAN": -0.96, "PBEsol": -0.88, "RPBE": -0.91}, {"member": "Σ5 (210)[001] symmetric tilt boundary", "note": "So its faces are metastable, and the value of a guest that disturbs them is unsure by up to about 0.5 eV.", "r²SCAN": -0.95, "PBEsol": -0.82, "RPBE": -0.85}, {"member": "Σ5 (310)[001] symmetric tilt boundary", "r²SCAN": -1.05, "PBEsol": -0.95, "RPBE": -0.95}], "agreement": {"margin": 0.05, "all methods": {"on_each_member's_sign": {"agree": 9, "disagree": 0}, "on_each_pair's_order": {"agree": 30, "disagree": 0, "too_close_to_tell": 6}}, "PBEsol against r²SCAN": {"on_each_member's_sign": {"agree": 9, "disagree": 0}, "on_each_pair's_order": {"agree": 31, "disagree": 0, "too_close_to_tell": 5}, "mean_difference": 0.0933, "mean_absolute_difference_as_percent_of_the_mean_size": 8.2, "mean_absolute_difference_in_changes_between_members_as_percent_of_their_mean_size": 16.4}, "RPBE against r²SCAN": {"on_each_member's_sign": {"agree": 9, "disagree": 0}, "on_each_pair's_order": {"agree": 31, "disagree": 0, "too_close_to_tell": 5}, "mean_difference": 0.0933, "mean_absolute_difference_as_percent_of_the_mean_size": 8.2, "mean_absolute_difference_in_changes_between_members_as_percent_of_their_mean_size": 13.4}}}]}